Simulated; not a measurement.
{"formula": "Fr5AuO2Te", "space_group": "P4/mmm", "property": "Bader charges", "method": {"name": "r²SCAN+rVV10, with Bader's analysis of the density", "program": "our DFT code", "known_error": "In our tests on over 100 crystals, our DFT code's and VASP's mean charges of an element differed by 0.01 e in the median, and by about 0.3 e at most, in perchlorates, where our DFT code's match a calculation with all the electrons."}, "notes": ["A Bader charge is not an oxidation state: in a salt it's usually smaller, and in an alloy it also counts how the atoms share the space.", "Our own script averages the atoms' charges, and gives any maximum of the density on a bond between two like atoms of a non-metal or metalloid to those atoms.", "The values leave out spin–orbit coupling.", "The remaining notes are on the crystal's structure and ground state.", "Nearly all the compounds of Fr from which the hull is built are copies of like elements' compounds, so a missing competing phase is likelier than usual.", "Without spin–orbit coupling, a narrow gap in r²SCAN+rVV10 of a compound of Sb, Te, Hg or Tl can be too wide as well as too narrow."], "structure": {"cell": {"a": 6.053, "c": 9.849}, "sites": [["Fr", "1a", 0, 0, 0], ["Fr", "4i", 0, 0.5, 0.2722], ["Au", "1b", 0, 0, 0.5], ["O", "2g", 0, 0, 0.2966], ["Te", "1c", 0.5, 0.5, 0]], "relaxed_in": "r²SCAN+rVV10", "starting_structure": "a guess, made by putting other elements into another crystal's structure, with its cell estimated from like compounds, by learned potentials and a fit to DFT's volumes"}, "values": {"mean_charges_e": {"Fr": 0.77, "Au": 0.06, "O": -1.25, "Te": -1.42}, "mean_basin_volumes_Å3": {"Fr": 42.7, "Au": 35.1, "O": 15.9, "Te": 62.1}}, "ground_state": {"method": "r²SCAN+rVV10", "program": "our DFT code", "energy_above_hull_meV_per_atom": 0, "magnetic_order": "none"}, "notes_on_the_results": {"notes": ["The basins leave out 5% of the cell, where the density is under 0.001 electrons per bohr³."]}, "run_times": {"this_property": ["Our DFT code, r²SCAN+rVV10 single point with Bader charges (9 atoms, 100 k-points): 62 s on 4 vCPUs (Intel Xeon)."]}}